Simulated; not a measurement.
{"title": "Diffusion of In through orthorhombic MoN, as an interstitial", "series": ["Guests in orthorhombic MoN, between the sites", "In in conducting nitrides, between the sites"], "method": "Plane-wave PAW DFT in our DFT code, in a neutral periodic cell of the ideal crystal, of fixed size, at 0 K, with no zero-point energy or spin–orbit coupling. The learned potential PET-OMat-S 1.0 proposed starting structures, and gives none of the values. r²SCAN relaxed them with quicker settings: a 2×2×2 k-mesh, a smearing of 0.2 eV, coarser grids, larger cores for a host's late metals, and plane waves that fade out around 390 eV. r²SCAN's energies are single points at those structures, on a 7×7×6 mesh (interpolated from a coarser one) with that cutoff at 510 eV and a search for lower electronic and magnetic states, and are extrapolated from a smearing of 0.1 eV to none. PBEsol, RPBE and optB86b-vdW gave single points on the coarse mesh, with spin only where r²SCAN has moments and with those structures stretched to each one's own lattice, and take r²SCAN's correction for the mesh.", "search": "The potential found 27 forms and tried 125 paths between them. r²SCAN then made 32 relaxations, screened the saddles that could matter by single points, and made 30 climbing-image elastic bands, from bent starts. No saddle's vibrations were calculated. The search lets the guest push out a host atom that stays near, but adds no other defect to the ideal crystal. This is diffusion through the perfect lattice, while in a real film grain boundaries are often much faster.", "definitions": "The migration barrier is the highest saddle of the lowest path found on which the guest can travel without end, over the defect's lowest form. The highest saddle over the guest's own element is the solution energy plus the barrier. The guest comes from body-centred tetragonal In. A relaxation volume is by how much the defect would swell the crystal at a fixed shape (which the bulk modulus also assumes), and directions are on the conventional cell's three axes.", "known_errors": "Interstitials' barriers in compounds haven't been checked against measurements. In tests, a final mesh 1.6 times as dense moved 9 barriers by 0.01 eV on average (0.4% of their size, and 0.03 eV at most), and 21 vacancies' formation energies by 0.03 eV on average (1.4% of their size, and 0.13 eV at most). Cells of twice the size moved 14 barriers by 0.09 eV on average (3.0% of their size, and 0.39 eV at most), and 12 vacancies' formation energies by 0.07 eV on average (2.3% of their size, and 0.29 eV at most). VASP in our DFT code's place moved 7 barriers by 0.01 eV on average (0.3% of their size, and 0.02 eV at most), and 4 vacancies' formation energies by 0.01 eV on average (0.3% of their size, and 0.02 eV at most). The search can miss a lower path or form. Of 53 routes that a test searched again, twice as hard and with other potentials, 4 ended with a saddle or a resting form over 0.1 eV lower, and 2 with one that much higher, by up to 23% of the barrier. ", "doubts": ["Some of these results are doubtful; see the notes after them."], "host": {"name": "orthorhombic MoN", "structure": "MnP type, a distortion of the NiAs stacking, as a model of the hexagonal δ phase, which is unstable at 0 K in r²SCAN", "space_group": "Pnma (62)", "r²SCAN lattice constants, Å": [5.619, 2.854, 5.016], "r²SCAN bulk modulus, GPa": 355, "supercell": "96 sites, at least 10.24 Å from their images", "formation energy, eV per atom": {"r²SCAN": -0.51, "PBEsol": -0.61, "RPBE": -0.22, "optB86b-vdW": -0.59}, "r²SCAN mean Bader charges, e": {"Mo": 1.48, "N": -1.48}, "r²SCAN chemical potentials, in eV from the pure elements'": {"Mo-rich": {"Mo": 0.0, "N": -1.03}, "N-rich": {"Mo": -1.03, "N": 0.0}}}, "values": {"migration barrier, eV": {"r²SCAN": 3.13, "PBEsol": 2.84, "RPBE": 3.03, "optB86b-vdW": 2.88}, "solution energy, eV": {"r²SCAN": 10.8, "PBEsol": 11.26, "RPBE": 10.43, "optB86b-vdW": 10.95}, "highest saddle over the guest's own element, eV": {"r²SCAN": 13.93, "PBEsol": 14.1, "RPBE": 13.46, "optB86b-vdW": 13.82}, "directions": "That barrier is for travel along [0 1 0] or any equivalent.", "migration barrier in all three dimensions (an upper bound), eV": {"r²SCAN": 3.43, "PBEsol": 3.0, "RPBE": 3.14, "optB86b-vdW": 3.02}, "with the guest never resting on a host atom's site": {"lowest such form over the lowest of all, eV": {"r²SCAN": 3.02, "PBEsol": 2.59, "RPBE": 2.87, "optB86b-vdW": 2.66}, "migration barrier from that form, eV": {"r²SCAN": 0.66, "PBEsol": 1.01, "RPBE": 0.6, "optB86b-vdW": 0.85}}, "agreement": "r²SCAN, PBEsol, RPBE and optB86b-vdW put the migration barrier from 2.84 to 3.13 eV, a spread of 9% of r²SCAN's value."}, "rates": {"about": "Each is log₁₀ of a rate in s⁻¹, as ν exp(−E/kT) with that functional's energy. ν is 3.1 THz, the frequency in a sine-shaped well of the limiting hop's r²SCAN height, length and mass. That leaves out the entropy and the number of equivalent hops, which can add two or more decades, and an error of 0.1 eV is 0.75 decades at 400 °C.", "one interstitial's passages over the highest saddle": {"100 °C": {"r²SCAN": -29.7, "PBEsol": -25.8, "RPBE": -28.5, "optB86b-vdW": -26.4}, "400 °C": {"r²SCAN": -10.9, "PBEsol": -8.7, "RPBE": -10.2, "optB86b-vdW": -9.0}, "800 °C": {"r²SCAN": -2.2, "PBEsol": -0.8, "RPBE": -1.8, "optB86b-vdW": -1.0}}}, "the lowest form, in r²SCAN": {"form": "The guest is on a site of Mo, 0.11 Å from its centre. Empty or shared site: N (2.0 Å from the guest). An atom of N (2.5 Å from the guest) lies off the sites, 1.94 Å from an atom of Mo. An atom of Mo (2.9 Å from the guest) lies off the sites, 1.94 Å from an atom of N.", "guest's nearest atoms' distances, Å": {"N": [2.24, 2.25, 2.31, 2.35, 2.4, 2.51], "Mo": [2.77, 2.86, 2.86, 2.86]}, "guest's Bader charge, e": 1.32, "guest's Bader volume, Å³": 11.9, "guest's moment, μB": 0.0, "relaxation volume, Å³": 29.2, "atoms around the guest (x y z from it, Å)": "N -1.31 1.46 -1.08; N -1.28 -1.47 -1.14; N 1.39 0.02 -1.85; N 1.67 1.51 0.66; N 1.83 -1.45 0.57; N -2.13 -0.02 1.32; Mo 0.44 -1.93 1.94; Mo -0.81 -0.15 2.73; Mo 0.27 1.88 2.13; Mo -2.81 -0.05 -0.52; Mo 2.90 0.11 -0.34; Mo 0.10 2.97 -0.14; Mo 0.06 -3.01 -0.27; Mo 0.05 1.36 -2.85; Mo 0.06 -1.38 -2.86; N 1.33 -0.02 3.15; N -1.40 -2.87 1.38"}, "the highest saddle, in r²SCAN": {"on a hop in which": "the guest moves 2.4 Å, an atom of Mo moves 1.98 Å and an atom of Mo moves 1.98 Å", "guest's nearest atoms' distances, Å": {"N": [2.01, 2.09, 2.11, 2.39], "Mo": [2.39, 2.39, 2.53, 2.55, 2.57]}, "guest's Bader charge, e": 0.96, "guest's Bader volume, Å³": 10.4, "guest's moment, μB": 0.0, "relaxation volume, Å³": 28.4, "atoms around the guest (x y z from it, Å)": "N -1.11 0.03 1.68; N -0.43 -1.56 -1.33; N -0.42 1.58 -1.34; Mo 1.23 1.88 0.80; Mo 1.28 -1.83 0.85; N 2.37 0.02 -0.31; Mo 1.08 -0.02 -2.29; Mo -1.92 -1.61 0.51; Mo -1.92 1.64 0.51; Mo -1.88 0.00 -1.89; Mo 0.98 0.08 2.96; N -0.48 -2.83 1.46; N -0.49 2.88 1.47; N -3.30 0.03 -0.29"}, "path": {"about": "Energies here are r²SCAN's with the quicker settings, over form A, which is the lowest with the final ones. These hops can be repeated without end, and each round advances the guest by 2.85 Å along [0 1 0] on average.", "forms": {"A": {"energy, eV": 0.0, "form": "The guest is on a site of Mo, 0.11 Å from its centre. Empty or shared site: N (2.0 Å from the guest). An atom of N (2.5 Å from the guest) lies off the sites, 1.94 Å from an atom of Mo. An atom of Mo (2.9 Å from the guest) lies off the sites, 1.94 Å from an atom of N."}, "B": {"energy, eV": 0.43, "form": "The guest is on a site of Mo, 0.37 Å from its centre. An atom of Mo (2.4 Å from the guest) lies off the sites, 1.91 Å from an atom of N."}, "C": {"energy, eV": 0.37, "form": "The guest is on a site of Mo, 0.41 Å from its centre. An atom of Mo (2.5 Å from the guest) lies off the sites, 1.91 Å from an atom of N."}}, "hops": [{"from": "A", "to": "B", "in which": "an atom of Mo moves 2.7 Å", "top, eV": 2.76}, {"from": "B", "to": "C", "in which": "an atom of Mo moves 3.27 Å", "top, eV": 2.9}, {"from": "C", "to": "C", "in which": "the guest moves 2.4 Å, an atom of Mo moves 1.98 Å and an atom of Mo moves 1.98 Å", "top, eV": 3.21}, {"from": "C", "to": "B", "in which": "an atom of Mo moves 3.27 Å", "top, eV": 2.9}, {"from": "B", "to": "A", "in which": "an atom of Mo moves 2.7 Å", "top, eV": 2.76}]}, "notes_on_the_results": {"doubts": ["With the quicker settings the perfect supercell distorts by itself, and gains 0.07 eV. Its defects may distort it differently, so their energies are uncertain by about that much."]}, "run_times": ["r²SCAN relaxation of the perfect supercell, in our DFT code (96 atoms): 48 s on 16 vCPUs (AMD EPYC).", "r²SCAN single points at the full cutoff, on the fine mesh with a search for lower electronic states, and on the coarse mesh, in our DFT code (96 atoms): 607 s on 16 vCPUs (AMD EPYC).", "single points in PBEsol, RPBE, optB86b-vdW, in our DFT code (96 atoms): 63 s on 8 vCPUs (AMD EPYC).", "relaxations of a reference crystal or molecule in each functional, in our DFT code, 8 runs (1 to 8 atoms): 6 to 66 s each on 8 vCPUs (AMD EPYC).", "a search for forms and paths with the learned potential PET-OMat-S 1.0, which only proposes structures (97 atoms): 1,827 s on 8 vCPUs (Intel Xeon).", "a stretch of the search for the lowest path, which is many r²SCAN relaxations and elastic bands, in our DFT code (97 atoms): 861 s on one H100.", "r²SCAN single points at the full cutoff, on the fine mesh with a search for lower electronic states, and on the coarse mesh, in our DFT code, 8 runs (97 atoms): 30 to 57 s each on one H100.", "single points in PBEsol, RPBE, optB86b-vdW, in our DFT code (97 atoms): 32 s on one H100."]}